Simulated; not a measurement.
{"material": "I4/m Nb₅Se₄(110) on Fm-3m SrS(100)", "family": "metals on semiconductors and insulators", "design": {"substrate": "SrS", "film": "Nb5Se4", "fit": 1}, "method": "One abrupt interface between two stoichiometric slabs in vacuum, at 0 K, with the film strained to the substrate. Indices are on the axes of each space group's standard setting. Each crystal was relaxed beforehand in r²SCAN+rVV10 in VASP. The learned potential PET-MAD ranked its faces and endings, and with D3 chose the arrangement, and but for magnetic metals and some other magnets set the film's thinning and inner displacements and each slab's far face, which DFT holds as they are. r²SCAN+rVV10 in our DFT code (PAW, 480 eV, dipole correction) relaxed up to 6 Å on each side of the interface, and the same atoms of each slab alone, for up to three pairs of endings. The values are those of the pair with the highest work of separation less the cost of its two cuts, which is the potential's less what the bare slabs gain in DFT. Band edges are those of the unstrained bulk crystals in HSE06, plus any spin–orbit shift from r²SCAN in VASP, lined up by the atoms' potentials in each slab's middle, and followed to the interface along any field there.", "check_against_measurements": {"summary": "The barriers were compared with published measurements on 249 pairs, whatever face was measured and with a pair's two barriers related by its measured gap, and were 0.45 eV off for electrons and 0.53 for holes (root mean square), with the largest misses on wide gaps. Their differences between two substrates under one metal beat predicting none, though for electrons only narrowly without the gaps of over 5 eV, but those between two metals on one substrate didn't: they were 0.44 eV off against 0.38, though 70% of those measured at 0.2 eV or more had the right sign. The works were compared with those of 62 pairs, mostly from liquid drops on ceramics or glass and then raised by 28% (the median by which the solid metals' calculated surface energies exceed their liquids' measured surface tensions), and were 0.76 J/m² too high on average, most of all on nitrides, SiC and diamond, and their differences were worse than predicting none (1.04 against 0.54 J/m²). The dipole is unchecked. Where two metals' barriers were calculated to differ by 0.65 eV or more, the measured difference was typically a third of that, so a ranking of metals is the calculation's, and may not hold in real contacts. The 25 electron barriers that were calculated at 0.6 eV or less, with 1.5 eV or more for holes, were 0.5 eV too low on average. About a fifth of the library was added after this comparison: most of its magnets, ordered alloys and semimetals, every crystal of over 24 atoms, and those with Pr, Nd or a noble gas. Eleven electron barriers with those metals, seven of them Cr's, were then 0.77 eV off, or 0.43 without Cr on BN, which was 2.2 eV too low. Three more were stopped unfinished.", "properties": {"electron barrier": {"bar": "missed, with an error in a change of substrate of 0.63 eV, against a bar of 0.40 and 1.31 for predicting no change", "least_change_taken_as_resolved": "0.65 eV"}, "hole barrier": {"bar": "missed, with an error in a change of substrate of 0.80 eV, against a bar of 0.40 and 1.71 for predicting no change", "least_change_taken_as_resolved": "0.8 eV"}}, "failed": {"a barrier's change between two metals on one substrate": "an error of 0.44 eV, against a bar of 0.40 and 0.38 for predicting no change", "work of separation": "an error in a change of 1.04 J/m², against a bar of 0.45 and 0.54 for predicting no change"}}, "known_limit": "Against measurements of liquid metals on crystals with a gap, this method's works of separation did worse than predicting no change. They are those of ideal, clean faces, and can be many times the measured ones, above all on diamond, SiC and nitrides. Our DFT code often warns that a k-mesh, which is shifted off Γ, lacks the crystal's symmetry. For 107 bulk crystals with that warning, the HSE06 gaps were within 0.1 eV of VASP's. Its effect on the slabs is untested.", "warnings": ["Nothing tests how far the two crystals would react in time, or whether this interface could be grown. Other faces, endings or oxygen contents can give very different values."], "substrate": {"formula": "SrS", "space_group": "Fm-3m", "lattice_lengths_A": [6.025, 6.025, 6.025], "face": "(100)", "cells_in_the_ending": 1, "outer_planes_before_relaxing": "SrS, SrS at 3.0 Å", "on_the_relaxed_bare_face": "each element's outermost atom lies at a depth of 0.0 Å for S and 0.0 Å for Sr", "hse06_gap_eV": 3.42, "r2scan_rvv10_gap_without_spin_orbit_coupling_eV": 2.86, "spin_orbit_coupling_included": true, "bare_ionisation_energy_eV": 5.1, "bare_electron_affinity_eV": 1.68}, "film": {"formula": "Nb5Se4", "space_group": "I4/m", "lattice_lengths_A": [9.904, 9.904, 3.444], "face": "(110)", "cells_in_the_ending": 1, "outer_planes_before_relaxing": "NbSe, Se at 0.8 Å, Nb at 1.9 Å, Nb at 2.4 Å", "on_the_relaxed_bare_face": "each element's outermost atom lies at a depth of 0.0 Å for Se and 0.5 Å for Nb", "note": "The lattice lengths are the unstrained crystal's, and the bare levels the strained film's.", "bare_work_function_eV": 3.64}, "fit": "6 cells of Nb₅Se₄(110) on 8 of SrS(100), with [1-13] along [011], in 145.2 Å² and 204 atoms; the film is strained by +3.5% and −3.0% in the plane and −0.2% along its normal", "values": {"electron_barrier_eV": 1.11, "hole_barrier_eV": 2.31, "work_of_separation_J_per_m2": 0.62, "shortest_distance_across_A": 2.84, "interface_dipole_eV": 0.86}, "standard_errors": {}, "definitions": {"electron_barrier_eV": "The substrate's conduction edge less the Fermi level.", "hole_barrier_eV": "The Fermi level less the substrate's valence edge.", "work_of_separation_J_per_m2": "The energy to part the interface into two relaxed slabs, with the film still strained.", "shortest_distance_across_A": "The shortest distance between an atom of the substrate and one of the film.", "interface_dipole_eV": "How far joining raises the film's levels against the substrate's, from where a common vacuum level puts them."}, "search": ["the learned potential PET-MAD, with D3's dispersion, relaxed 32 placings, and has a work of separation of 0.61 J/m² for this one", "SrS ends, before relaxing and in one cell of its face, in SrS, SrS at 3.0 Å", "Nb₅Se₄ ends, before relaxing and in one cell of its face, in NbSe, Se at 0.8 Å, Nb at 1.9 Å, Nb at 2.4 Å"], "other_endings": [], "bonding": "shortest distance across 2.84 Å (Nb–S, the film's atom first); contacts within 1.17 times their covalent radii and 0.7 Å of both atoms' shortest: Nb–S 2.8 per nm² at 2.84–2.94 Å, Se–Sr 6.9 per nm² at 3.05–3.65 Å, Nb–Sr 2.8 per nm² at 3.42–3.54 Å", "structure": {"cell_A": [[-8.521, 0.0, 0.0], [-4.26, -17.041, 0.0], [0.0, 0.0, 43.2]], "symbols": "Sr S Sr S Sr S Sr S Sr S Sr S Sr S Sr S Sr S Sr S Sr S Sr S Sr S Sr S Sr S Sr S Sr S Sr S Sr S Sr S Sr S Sr S Sr S Sr S Sr S Sr S Sr S Sr S Sr S Sr S Sr S Sr S Sr S Sr S Sr S Sr S Sr S Sr S Sr S Sr S Sr S Sr S Sr S Sr S Sr S Sr S Sr S Sr S Se Nb Se Nb Nb Nb Se Nb Se Se Nb Se Nb Nb Nb Se Nb Se Se Nb Se Nb Nb Nb Se Nb Se Se Nb Se Nb Nb Nb Se Nb Se Se Nb Se Nb Nb Nb Se Nb Se Se Nb Se Nb Nb Nb Se Nb Se Se Nb Se Nb Nb Nb Se Nb Se Se Nb Se Nb Nb Nb Se Nb Se Se Nb Se Nb Nb Nb Se Nb Se Se Nb Se Nb Nb Nb Se Nb Se Se Nb Se Nb Nb Nb Se Nb Se Se Nb Se Nb Nb Nb Se Nb Se", "substrate_atoms": 96, "positions_from_the_learned_potential_A": [[-6.39, -10.65, 6.92], [-8.52, -8.52, 6.88], [-8.52, -12.78, 9.87], [-6.39, -10.65, 9.88], [-6.39, -10.65, 12.89], [-8.52, -12.78, 12.89], [-8.52, -12.78, 15.9], [-6.39, -10.65, 15.9], [-6.42, -10.65, 18.92], [-8.54, -12.78, 18.9], [-8.53, -12.77, 21.88], [-6.59, -10.63, 22.25], [-6.39, -6.39, 6.92], [-8.52, -4.26, 6.88], [-8.52, -8.52, 9.87], [-6.39, -6.39, 9.88], [-6.39, -6.39, 12.89], [-8.52, -8.52, 12.89], [-8.52, -8.52, 15.9], [-6.39, -6.39, 15.9], [-6.39, -6.41, 18.92], [-8.54, -8.52, 18.88], [-8.66, -8.53, 21.81], [-6.34, -6.63, 21.89], [-6.39, -2.13, 6.92], [-12.78, -17.04, 6.88], [-8.52, -4.26, 9.87], [-6.39, -2.13, 9.88], [-6.39, -2.13, 12.89], [-8.52, -4.26, 12.89], [-8.52, -4.26, 15.9], [-6.39, -2.13, 15.9], [-6.38, -2.13, 18.91], [-8.51, -4.28, 18.99], [-8.39, -4.34, 22.08], [-6.35, -2.09, 21.79], [-10.65, -10.65, 6.92], [-4.26, -8.52, 6.88], [-4.26, -12.78, 9.87], [-10.65, -10.65, 9.88], [-10.65, -10.65, 12.89], [-4.26, -12.78, 12.89], [-4.26, -12.78, 15.9], [-10.65, -10.65, 15.9], [-10.68, -10.66, 18.8], [-4.28, -12.8, 18.9], [-4.34, -12.75, 21.86], [-10.75, -10.68, 21.6], [-2.13, -6.39, 6.92], [-4.26, -4.26, 6.88], [-4.26, -8.52, 9.87], [-2.13, -6.39, 9.88], [-2.13, -6.39, 12.89], [-4.26, -8.52, 12.89], [-4.26, -8.52, 15.9], [-2.13, -6.39, 15.9], [-2.14, -6.36, 18.95], [-4.29, -8.53, 18.91], [-4.19, -8.58, 21.88], [-2.23, -6.24, 22.08], [-2.13, -2.13, 6.92], [-8.52, -17.04, 6.88], [-4.26, -4.26, 9.87], [-2.13, -2.13, 9.88], [-2.13, -2.13, 12.89], [-4.26, -4.26, 12.89], [-4.26, -4.26, 15.9], [-2.13, -2.13, 15.9], [-2.09, -2.13, 18.98], [-4.24, -4.25, 18.9], [-4.36, -4.21, 21.82], [-1.88, -2.17, 22.11], [-6.39, -14.91, 6.92], [-8.52, -12.78, 6.88], [-8.52, -17.04, 9.87], [-6.39, -14.91, 9.88], [-6.39, -14.91, 12.89], [-4.26, 0.0, 12.89], [-4.26, 0.0, 15.9], [-6.39, -14.91, 15.9], [-6.41, -14.93, 18.88], [-4.26, -0.01, 19.01], [-4.15, -0.02, 22.17], [-6.41, -14.85, 21.73], [-10.65, -14.91, 6.92], [-4.26, -12.78, 6.88], [-12.78, -17.04, 9.87], [-10.65, -14.91, 9.88], [-10.65, -14.91, 12.89], [0.0, 0.0, 12.89], [0.0, 0.0, 15.9], [-10.65, -14.91, 15.9], [-10.63, -14.93, 18.9], [-12.76, -17.02, 18.9], [-8.49, -0.01, 21.83], [-10.62, -14.91, 22.48], [-10.99, -16.89, 36.32], [-2.94, -2.93, 35.89], [-3.38, -0.36, 35.57], [-9.39, -15.89, 34.37], [-1.52, -1.77, 33.91], [-4.33, -1.85, 33.49], [-6.1, -0.32, 32.33], [-10.79, -14.8, 31.72], [-2.79, -0.8, 31.57], [-9.9, -15.48, 29.35], [-1.91, -1.47, 29.2], [-4.45, -1.75, 28.57], [-6.27, -0.25, 27.42], [-0.48, -0.3, 26.97], [-3.19, -0.44, 26.54], [-9.21, -16.03, 25.41], [-11.7, -15.94, 24.89], [-3.97, -2.3, 24.67], [-8.86, -2.69, 36.32], [-5.07, -5.77, 35.89], [-5.51, -3.2, 35.57], [-7.26, -1.69, 34.37], [-3.65, -4.61, 33.91], [-6.46, -4.69, 33.49], [-8.24, -3.16, 32.33], [-8.66, -0.6, 31.72], [-4.92, -3.64, 31.57], [-7.77, -1.28, 29.35], [-4.04, -4.31, 29.2], [-6.6, -4.58, 28.62], [-8.35, -3.02, 27.41], [-2.66, -3.18, 27.0], [-5.52, -3.2, 26.59], [-7.28, -1.64, 25.29], [-1.38, -2.05, 24.83], [-5.95, -4.93, 24.64], [-2.47, -5.53, 36.32], [-7.2, -8.61, 35.89], [-7.64, -6.04, 35.57], [-9.39, -4.53, 34.37], [-5.78, -7.46, 33.91], [-8.59, -7.53, 33.49], [-1.84, -6.0, 32.33], [-2.27, -3.44, 31.72], [-7.05, -6.48, 31.57], [-1.38, -4.12, 29.35], [-6.17, -7.15, 29.2], [-8.72, -7.45, 28.52], [-2.01, -5.9, 27.41], [-4.77, -5.97, 27.0], [-7.5, -6.02, 26.56], [-9.27, -4.55, 25.36], [-3.27, -4.93, 24.94], [-8.22, -7.88, 24.73], [-4.6, -8.37, 36.32], [-9.33, -11.45, 35.89], [-9.77, -8.88, 35.57], [-3.0, -7.37, 34.37], [-7.91, -10.3, 33.91], [-10.72, -10.37, 33.49], [-3.97, -8.84, 32.33], [-4.4, -6.28, 31.72], [-9.18, -9.32, 31.57], [-3.51, -6.96, 29.35], [-8.3, -9.99, 29.2], [-10.85, -10.26, 28.68], [-4.08, -8.77, 27.47], [-6.89, -8.82, 26.99], [-9.75, -9.03, 26.57], [-3.0, -7.49, 25.38], [-5.61, -7.56, 24.89], [-10.08, -10.89, 24.62], [-6.73, -11.21, 36.32], [-11.46, -14.29, 35.89], [-3.38, -11.72, 35.57], [-5.13, -10.21, 34.37], [-10.04, -13.14, 33.91], [-4.33, -13.21, 33.49], [-6.1, -11.68, 32.33], [-6.53, -9.12, 31.72], [-11.31, -12.16, 31.57], [-5.64, -9.8, 29.35], [-10.43, -12.83, 29.2], [-4.48, -13.1, 28.56], [-6.27, -11.56, 27.39], [-9.01, -11.69, 26.99], [-3.21, -11.64, 26.6], [-4.98, -10.15, 25.38], [-7.46, -10.45, 24.86], [-4.0, -13.43, 24.79], [-8.86, -14.05, 36.32], [-0.81, -0.09, 35.89], [-5.51, -14.56, 35.57], [-7.26, -13.05, 34.37], [-12.17, -15.98, 33.91], [-6.46, -16.05, 33.49], [-8.24, -14.52, 32.33], [-8.66, -11.96, 31.72], [-4.92, -15.0, 31.57], [-7.77, -12.64, 29.35], [-4.04, -15.67, 29.2], [-6.59, -15.97, 28.61], [-8.36, -14.42, 27.41], [-11.19, -14.49, 27.07], [-5.51, -14.65, 26.57], [-7.28, -13.11, 25.28], [-9.92, -13.61, 24.9], [-5.83, -16.42, 24.61]], "relaxed_positions_A": [[-6.39, -10.65, 6.92], [-8.52, -8.52, 6.88], [-8.52, -12.78, 9.87], [-6.39, -10.65, 9.88], [-6.39, -10.65, 12.89], [-8.52, -12.78, 12.89], [-8.52, -12.78, 15.9], [-6.39, -10.65, 15.9], [-6.41, -10.65, 18.94], [-8.54, -12.79, 18.9], [-8.52, -12.77, 21.89], [-6.54, -10.63, 22.18], [-6.39, -6.39, 6.92], [-8.52, -4.26, 6.88], [-8.52, -8.52, 9.87], [-6.39, -6.39, 9.88], [-6.39, -6.39, 12.89], [-8.52, -8.52, 12.89], [-8.52, -8.52, 15.9], [-6.39, -6.39, 15.9], [-6.39, -6.41, 18.9], [-8.53, -8.52, 18.87], [-8.64, -8.52, 21.82], [-6.34, -6.59, 21.84], [-6.39, -2.13, 6.92], [-12.78, -17.04, 6.88], [-8.52, -4.26, 9.87], [-6.39, -2.13, 9.88], [-6.39, -2.13, 12.89], [-8.52, -4.26, 12.89], [-8.52, -4.26, 15.9], [-6.39, -2.13, 15.9], [-6.38, -2.13, 18.9], [-8.51, -4.28, 18.95], [-8.39, -4.33, 22.03], [-6.36, -2.1, 21.78], [-10.65, -10.65, 6.92], [-4.26, -8.52, 6.88], [-4.26, -12.78, 9.87], [-10.65, -10.65, 9.88], [-10.65, -10.65, 12.89], [-4.26, -12.78, 12.89], [-4.26, -12.78, 15.9], [-10.65, -10.65, 15.9], [-10.67, -10.66, 18.81], [-4.27, -12.8, 18.9], [-4.34, -12.75, 21.87], [-10.74, -10.67, 21.63], [-2.13, -6.39, 6.92], [-4.26, -4.26, 6.88], [-4.26, -8.52, 9.87], [-2.13, -6.39, 9.88], [-2.13, -6.39, 12.89], [-4.26, -8.52, 12.89], [-4.26, -8.52, 15.9], [-2.13, -6.39, 15.9], [-2.13, -6.37, 18.94], [-4.28, -8.53, 18.89], [-4.2, -8.57, 21.87], [-2.2, -6.28, 22.01], [-2.13, -2.13, 6.92], [-8.52, -17.04, 6.88], [-4.26, -4.26, 9.87], [-2.13, -2.13, 9.88], [-2.13, -2.13, 12.89], [-4.26, -4.26, 12.89], [-4.26, -4.26, 15.9], [-2.13, -2.13, 15.9], [-2.1, -2.13, 18.96], [-4.24, -4.25, 18.89], [-4.33, -4.23, 21.82], [-1.92, -2.18, 22.07], [-6.39, -14.91, 6.92], [-8.52, -12.78, 6.88], [-8.52, -17.04, 9.87], [-6.39, -14.91, 9.88], [-6.39, -14.91, 12.89], [-4.26, 0.0, 12.89], [-4.26, 0.0, 15.9], [-6.39, -14.91, 15.9], [-6.41, -14.93, 18.88], [-4.25, -0.01, 18.98], [-4.17, -0.03, 22.16], [-6.41, -14.87, 21.75], [-10.65, -14.91, 6.92], [-4.26, -12.78, 6.88], [-12.78, -17.04, 9.87], [-10.65, -14.91, 9.88], [-10.65, -14.91, 12.89], [0.0, 0.0, 12.89], [0.0, 0.0, 15.9], [-10.65, -14.91, 15.9], [-10.63, -14.92, 18.92], [-12.76, -17.02, 18.89], [-8.49, -0.02, 21.83], [-10.63, -14.92, 22.43], [-11.0, -16.87, 36.41], [-2.95, -2.91, 35.98], [-3.39, -0.34, 35.66], [-9.4, -15.87, 34.46], [-1.53, -1.76, 34.0], [-4.34, -1.83, 33.58], [-6.12, -0.3, 32.42], [-10.8, -14.79, 31.81], [-2.8, -0.78, 31.66], [-9.91, -15.46, 29.43], [-1.92, -1.46, 29.29], [-4.48, -1.7, 28.57], [-6.24, -0.11, 27.43], [-0.49, -0.3, 27.06], [-3.17, -0.39, 26.6], [-9.14, -16.06, 25.29], [-11.68, -15.95, 24.96], [-3.98, -2.28, 24.68], [-8.87, -2.67, 36.41], [-5.08, -5.75, 35.98], [-5.52, -3.18, 35.66], [-7.27, -1.67, 34.46], [-3.66, -4.6, 34.0], [-6.47, -4.67, 33.58], [-8.25, -3.15, 32.42], [-8.67, -0.58, 31.81], [-4.93, -3.62, 31.66], [-7.78, -1.26, 29.43], [-4.05, -4.3, 29.29], [-6.62, -4.55, 28.69], [-8.43, -3.07, 27.47], [-2.68, -3.14, 27.06], [-5.5, -3.28, 26.63], [-7.28, -1.67, 25.39], [-1.41, -2.09, 24.86], [-5.94, -5.0, 24.65], [-2.48, -5.51, 36.41], [-7.21, -8.59, 35.98], [-7.65, -6.02, 35.66], [-9.4, -4.51, 34.46], [-5.79, -7.44, 34.0], [-8.6, -7.51, 33.58], [-1.86, -5.99, 32.42], [-2.28, -3.42, 31.81], [-7.06, -6.46, 31.66], [-1.39, -4.1, 29.43], [-6.18, -7.14, 29.29], [-8.74, -7.4, 28.57], [-2.0, -5.84, 27.48], [-4.79, -5.97, 27.08], [-7.5, -5.97, 26.64], [-9.28, -4.56, 25.39], [-3.31, -4.84, 25.03], [-8.19, -7.84, 24.75], [-4.61, -8.35, 36.41], [-9.34, -11.43, 35.98], [-9.78, -8.86, 35.66], [-3.01, -7.35, 34.46], [-7.92, -10.28, 34.0], [-10.73, -10.35, 33.58], [-3.99, -8.83, 32.42], [-4.41, -6.26, 31.81], [-9.19, -9.3, 31.66], [-3.52, -6.94, 29.43], [-8.31, -9.98, 29.29], [-10.86, -10.23, 28.69], [-4.15, -8.76, 27.49], [-6.92, -8.78, 27.06], [-9.72, -9.03, 26.6], [-2.97, -7.44, 25.45], [-5.6, -7.63, 24.98], [-10.01, -10.94, 24.66], [-6.74, -11.19, 36.41], [-11.47, -14.27, 35.98], [-3.39, -11.7, 35.66], [-5.14, -10.19, 34.46], [-10.05, -13.12, 34.0], [-4.34, -13.19, 33.58], [-6.12, -11.67, 32.42], [-6.54, -9.11, 31.81], [-11.32, -12.14, 31.66], [-5.65, -9.78, 29.43], [-10.44, -12.82, 29.29], [-4.51, -13.04, 28.58], [-6.26, -11.46, 27.44], [-9.0, -11.69, 27.08], [-3.2, -11.63, 26.63], [-4.94, -10.19, 25.37], [-7.45, -10.39, 24.92], [-3.99, -13.46, 24.82], [-8.87, -14.03, 36.41], [-0.82, -0.07, 35.98], [-5.52, -14.54, 35.66], [-7.27, -13.03, 34.46], [-12.18, -15.96, 34.0], [-6.47, -16.03, 33.58], [-8.25, -14.51, 32.42], [-8.67, -11.95, 31.81], [-4.93, -14.98, 31.66], [-7.78, -12.62, 29.43], [-4.05, -15.66, 29.29], [-6.63, -15.95, 28.67], [-8.46, -14.47, 27.43], [-11.24, -14.45, 27.12], [-5.52, -14.69, 26.63], [-7.27, -13.09, 25.37], [-9.91, -13.62, 24.97], [-5.75, -16.47, 24.64]], "largest_force_eV_per_A": 0.071}, "run_times": ["structure search with the learned potential PET-MAD and D3 (204 atoms): 231 s on 16 vCPUs (Intel Xeon).", "r²SCAN+rVV10 potentials and edges of a bulk crystal in our DFT code (2 atoms): 4 s on 16 vCPUs (AMD EPYC).", "HSE06 band edges of a bulk crystal in our DFT code (2 atoms): 4 s on 16 vCPUs (AMD EPYC).", "r²SCAN+rVV10 relaxation of a slab in our DFT code, 3 runs (96 to 204 atoms): 68 to 1,295 s each on 16 vCPUs (Intel Xeon).", "r²SCAN+rVV10 single point of a slab in our DFT code (204 atoms): 302 s on 60 vCPUs (Intel Xeon).", "r²SCAN+rVV10 single point of a slab in our DFT code, 2 runs (96 to 108 atoms): 67 to 320 s each on 16 vCPUs (Intel Xeon)."]}